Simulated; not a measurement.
{"reaction": "HfCp2Cl2 + HOSiH2OSiH2OH → Hf(OSiH2OSiH2OH)Cp2Cl + HCl", "site": "HOSiH2OSiH2OH stands for a pair of neighbouring silanols. The surface is silica.", "what": "Exchange. It was sought as a relay, in which the first OH binds to the molecule's centre and gives its H to the second OH, which gives its own to the ligand.", "abbreviations": {"Cp": "cyclopentadienyl, C5H5"}, "about": "In area-selective deposition, unwanted growth often starts at a few sites or flaws of the surface that should stay bare. This is one first reaction at such a site, of a precursor, a fragment of one, an inhibitor, a co-reactant or a by-product. The second reactant is a small molecule that stands for one site of a surface, and its other groups only cap the bonds that would go on into the solid. It's free in the gas, so it lacks the solid's stiffness, crowding and neighbouring sites, and a cap that bends round and binds can set a value or a trend. Each molecule is taken as a monomer, though some dimerise, as many of Al's do. The entropies and rates are those of two free molecules, so they don't give a chance of sticking to a surface. The reaction was listed by rule, so the same pair may react faster in another way, and its molecules may never have been made. A complex may be held by a cap, and needn't be the lowest. Formulas show which atoms were joined at the start, and no multiple bonds.", "method": {"program": "PySCF 2.15.1, in Gaussian basis sets with density fitting. Elements beyond Kr have scalar-relativistic core potentials, and lighter ones no relativity.", "search": "The learned potential OrbMol-v2 searched each molecule's shapes, conformers and spins. It sought the path from random guesses with the bonds half made, and by drawing the free molecules together, and followed each saddle down on both sides. Isomers of one complex are taken to interconvert freely.", "structures": "The lowest few forms of each molecule and the lowest path's saddles were relaxed in ωB97X-D3(BJ), in def2-TZVP with def2-SVP on C and H. So were that path's intermediates, and the reactants' complex and the deepest one where the potential binds them by over 34 kJ/mol, in one whole spin. That functional also gave the harmonic vibrations (by finite differences), the dipoles, the Mayer bond orders and the Hirshfeld charges, whose free atoms are spherical, spin-restricted Hartree–Fock ones.", "energies": "Single points on those structures in def2-TZVPD, with no counterpoise correction. ωB97M-V is the main method, and each molecule has the spin that is lowest in it. Open shells are unrestricted, and so is a singlet saddle, pair's complex or molecule with a partly filled d shell, where ωB97X-D3(BJ) finds that lower. Those states were tested for stability only in that functional, from which the others start. The d⁰ molecules of Cr, Ru and Os were tested too, unless a doubt says otherwise, but are taken as open shells only where all four functionals prefer that by 8 kJ/mol or more, since exact exchange favours it. Other singlet molecules are restricted and untested. r²SCAN has no exact exchange, and usually puts barriers too low. Spin–orbit coupling is left out, but for the levels of free O, OH and halogen atoms, which are from separate first-order PBE0 runs in our DFT code.", "thermal_terms": "Ideal gases at 1 bar, of rigid rotors with unscaled harmonic vibrations, each in one conformer. The entropy of modes under about 100 cm⁻¹ is damped by Grimme's formula. All the methods share these terms.", "rates": "Transition-state theory from the free reactants over each saddle, with Eckart's tunnelling. That is in series with their meeting, as hard spheres 5 Å across, and with the products' parting, by detailed balance with such a meeting (or for a single product, with its falling apart at kT/h). They're forward rates, in the limit of high pressure, with any complex in a steady state. An error of 10 kJ/mol changes one eightfold at 300 °C. The shared entropies' error can be tenfold too, and isn't in the spread."}, "known_errors": ["Against measurements on small molecules, ωB97M-V missed three of our five marks. Its reaction enthalpies are off by 7 kJ/mol on average (8%) in 27 cases with no transition metal, which passed, and by 20 (24%) in 14 with one, which missed. Its 16 rates of abstraction are off threefold on average, which passed. Its 12 other rates are off twentyfold, and their changes between like cases by 106%, which missed. The worst are its only two of transition metals: Ti(NMe2)4 with NH3 is ten million times too slow, for no known reason, and Fe(CO)4 with H2, which changes spin, 20,000 times too fast. Its 20 activation energies are off by 7 kJ/mol (42%), which missed. In that order CCSD(T), which lacks that Ti case, is off by 6%, 16%, elevenfold, eightfold and 21%. Four more cases have no calculated rate. Nearly all the rates are of silanes and germanes, and none is of Mo, W, Ru, Rh or Ir, nor of an exchange between centres, a silylation, an addition to an oxo or a transfer of O.", "In 47 random cases with a rate, most of them small, a separate search from other random starts gave one over ten times higher in 1 (2%), by 300,000 times, and over ten times lower in 2.", "DFT refines only the potential's lowest saddle for a stage, unless that fails. ", "No site's model was checked against a measurement on a surface. So a small difference between two sites may be chance."], "molecules": {"HfCp2Cl2": {"spin": "singlet", "reacting_bonds": ["Hf–Cl 2.41 Å, order 1.03"], "charges_e": ["Hf +0.51"], "dipole_D": 4.73, "symmetry_number": 2}, "HOSiH2OSiH2OH": {"spin": "singlet", "reacting_bonds": ["H–O 0.97 Å, order 0.93", "H–O 0.96 Å, order 0.94"], "dipole_D": 2.44, "symmetry_number": 1}, "Hf(OSiH2OSiH2OH)Cp2Cl": {"spin": "singlet", "reacting_bonds": ["Hf–O 1.97 Å, order 0.96", "H–O 0.97 Å, order 0.90"], "charges_e": ["Hf +0.59"], "dipole_D": 5.31, "symmetry_number": 1}, "HCl": {"spin": "singlet", "reacting_bonds": ["H–Cl 1.28 Å, order 0.99"], "dipole_D": 1.26, "symmetry_number": 1}}, "reaction_enthalpy_at_298_K_kJ_mol": {"ωB97M-V": -14.1, "PW6B95-D3(BJ)": -11.7, "PBE0-D3(BJ)": -9.9, "r²SCAN-D4": -13.4, "range": "4.2 kJ/mol, 34% of their mean size", "signs": "agree"}, "of_which_zero_point_kJ_mol": -9.1, "reaction_entropy_at_298_K_J_mol_K": -51.5, "ωB97M-V_reaction_free_energy_at_1_bar_kJ_mol": {"100 °C": 5.7, "200 °C": 11.7, "300 °C": 17.8, "400 °C": 23.9}, "paths": [{"whole_spin": "singlet", "tries": 259, "path": "The lowest found. A lower one may exist.", "stages": [{"imaginary_mode_cm-1": "528i", "enthalpy_over_the_free_reactants_at_298_K_kJ_mol": {"ωB97M-V": 11.0, "PW6B95-D3(BJ)": 13.6, "PBE0-D3(BJ)": 4.6, "r²SCAN-D4": 2.4, "range": "11.2 kJ/mol, of values near zero", "signs": "agree"}, "of_which_zero_point_kJ_mol": -8.0, "entropy_at_298_K_J_mol_K": -222.6, "parting": ["Hf–Cl 3.83 Å, order 0.20", "H–O 1.15 Å, order 0.52", "H–O 1.08 Å, order 0.62"], "forming": ["Hf–O 2.11 Å, order 0.53", "H–Cl 1.71 Å, order 0.39", "H–O 1.27 Å, order 0.47"], "charge_on_the_first_reactants_atoms_e": -0.03, "structure_Å": "Hf 0.00 0.00 0.00; C -0.79 0.94 -2.14; H -1.87 1.04 -2.28; C 0.05 1.92 -1.58; H -0.29 2.89 -1.20; C 1.37 1.41 -1.54; H 2.24 1.91 -1.12; C 1.35 0.11 -2.10; H 2.20 -0.56 -2.20; C 0.02 -0.19 -2.47; H -0.32 -1.10 -2.95; C -1.95 -0.55 1.44; H -2.32 0.25 2.07; C -0.94 -1.50 1.76; H -0.41 -1.58 2.70; C -0.73 -2.31 0.61; H 0.00 -3.12 0.54; C -1.60 -1.87 -0.41; H -1.69 -2.30 -1.40; C -2.34 -0.77 0.10; H -3.09 -0.17 -0.43; Cl -2.85 2.54 0.24; Cl 2.11 -0.89 0.81; O -0.67 3.76 1.43; H -1.61 3.46 1.00; Si -0.53 4.07 3.06; H 0.13 5.37 3.27; H -1.86 4.01 3.71; O 0.44 2.87 3.64; Si 1.05 1.54 2.89; H 0.68 0.33 3.64; H 2.51 1.69 2.73; O 0.30 1.55 1.40; H -0.15 2.60 1.29"}], "lowest_complexes_found": [{"what": "the reactants' complex", "enthalpy_over_the_free_reactants_at_298_K_kJ_mol": {"ωB97M-V": -46.0, "PW6B95-D3(BJ)": -44.1, "PBE0-D3(BJ)": -49.2, "r²SCAN-D4": -45.3, "range": "5.1 kJ/mol, 11% of their mean size", "signs": "agree"}, "entropy_at_298_K_J_mol_K": -184.9, "parting": ["Hf–Cl 2.43 Å, order 0.92", "H–O 0.97 Å, order 0.89", "H–O 0.97 Å, order 0.90"], "forming": ["Hf–O 4.37 Å, order 0.00", "H–Cl 2.29 Å, order 0.07", "H–O 4.08 Å, order 0.00"], "charge_on_the_first_reactants_atoms_e": 0.13}]}], "rates": {"°C": [100, 200, 300, 400], "log10_rate_constant_cm3_per_molecule_and_s": {"ωB97M-V": [-19.6, -19.2, -18.9, -18.7], "PW6B95-D3(BJ)": [-20.0, -19.5, -19.2, -19.0], "PBE0-D3(BJ)": [-18.7, -18.5, -18.4, -18.2], "r²SCAN-D4": [-18.4, -18.3, -18.2, -18.1], "range": [1.6, 1.2, 1.0, 0.9]}, "ωB97M-V_log10_chance_per_collision": [-10.0, -9.6, -9.4, -9.3], "ωB97M-V_limited_at_300_°C_by": "a saddle", "ωB97M-V_tunnelling_factor_at_the_highest_saddle": [1.2, 1.1, 1.1, 1.1]}, "doubts": ["Only paths on which the neighbouring OH passes the proton on were sought here, and the direct one may be lower."], "run_times": ["search over shapes, conformers and spins, with the learned potential OrbMol-v2, 3 runs (2 to 23 atoms): 10 to 182 s each on 4 vCPUs (AMD EPYC, Intel Xeon).", "ωB97X-D3(BJ) relaxations and vibrations, and single points in four functionals, in PySCF (23 atoms): 2,091 s on 16 vCPUs (AMD EPYC).", "ωB97X-D3(BJ) relaxations and vibrations, and single points in four functionals, in PySCF (11 atoms): 267 s on 8 vCPUs (AMD EPYC).", "search over shapes, conformers and spins, with the learned potential OrbMol-v2 (32 atoms): 216 s on 16 vCPUs (Intel Xeon).", "ωB97X-D3(BJ) relaxations and vibrations, and single points in four functionals, in PySCF (32 atoms): 5,902 s on 32 vCPUs (AMD EPYC).", "ωB97X-D3(BJ) relaxations and vibrations, and single points in four functionals, in PySCF (2 atoms): 8 s on 4 vCPUs (AMD EPYC).", "search for a reaction's path, with the learned potential OrbMol-v2, 2 runs (34 atoms): 1,954 to 2,915 s each on 16 vCPUs (AMD EPYC).", "ωB97X-D3(BJ) saddle search and vibrations, and single points in four functionals, in PySCF (34 atoms): 8,565 s on 32 vCPUs (AMD EPYC).", "ωB97X-D3(BJ) relaxation of a complex, its vibrations, and single points in four functionals, in PySCF (34 atoms): 8,026 s on 32 vCPUs (AMD EPYC)."]}